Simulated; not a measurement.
{"formula": "La3Hf", "space_group": "I4/mmm", "property": "Bader charges", "method": {"name": "r²SCAN, with Bader's analysis of the density", "program": "our DFT code", "known_error": "In our tests on over 100 crystals, our DFT code's and VASP's mean charges of an element differed by 0.01 e in the median, and by about 0.3 e at most, in perchlorates, where our DFT code's match a calculation with all the electrons."}, "notes": ["A Bader charge is not an oxidation state: in a salt it's usually smaller, and in an alloy it also counts how the atoms share the space.", "Our own script averages the atoms' charges, and gives any maximum of the density on a bond between two like atoms of a non-metal or metalloid to those atoms.", "Electrons between the atoms, as in an electride, count as an atom's unless the density has a maximum there.", "The values leave out spin–orbit coupling."], "structure": {"cell": {"a": 4.993, "c": 10.194}, "sites": [["Hf", "2a", 0, 0, 0], ["La", "2b", 0, 0, 0.5], ["La", "4d", 0, 0.5, 0.25]], "relaxed_in": "r²SCAN", "starting_structure": "a guess, made by putting other elements into a known structure and scaling its cell"}, "values": {"mean_charges_e": {"La": 0.34, "Hf": -1.01}, "mean_basin_volumes_Å3": {"Hf": 37.6, "La": 29.8}}, "ground_state": {"method": "r²SCAN", "program": "our DFT code", "energy_above_hull_meV_per_atom": 212, "magnetic_order": "none"}, "run_times": {"this_property": ["Our DFT code, r²SCAN single point with Bader charges (4 atoms, 2,025 k-points): 24 s on 4 vCPUs (AMD EPYC)."]}}